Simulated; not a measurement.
{"series": "Wet etching by HO₂⁻, as an oxidant, with no further water molecules: Si(GeH₃)–GeH₃, with H or OH on the centre", "what_changes": "the number of OH groups on the centre", "about": "These values are gathered from the members' own records, and the series may have further members that aren't given here. A pair of members is compared in the methods that have both. The methods disagree on it if two put it in opposite orders, each by more than any stated margin, and it's otherwise too close to tell if one is within that margin. Signs are counted likewise. A percentage is null where the mean size is within the margin. Agreement between methods doesn't show that they're right.", "quantities": [{"quantity": "the free-energy barrier at 25 °C, in kJ/mol, as the largest rise from the separate reactants, their complex or an intermediate", "methods_and_checks": ["Each cluster is a free molecule, whose name gives the bond that breaks after a dash, or as atoms 1 and 2 of its SMILES, and one step's rate isn't a film's etch rate. The functionals' values are def2-TZVPD single points by PySCF 2.15.1, in SMD water unless another continuum is named, on B3LYP-D4's structures, which a learned potential proposed, and with B3LYP-D4's vibrations. Any CCSD(T) is Psi4 1.11's DLPNO, with MP2's correction to the basis limit and ωB97M-V's solvation. The separate reactants are the cluster alone, and the etchant with its waters, each at 1 mol/L but for water, which is pure. Every method's barrier is along the path whose top is the lowest found by ωB97M-V, though it may start from a minimum beside that path, and every method's highest free energy is on that same path, which needn't be the lowest by the other methods. These calculations missed their check against measurements. ωB97M-V's barriers are 13 kJ/mol (17%) off on average for molecules in water, and order 49 of 53 clearly different pairs rightly, but its differences are about as far off as the measured ones are large. Against films' etch rates it's 27 kJ/mol (30%) off for Si, Ge and their compounds, and 44 (54%) too low for metals' oxides. It orders only 24 of 35 clear pairs of films rightly, and wrongly makes nitride faster than silica in dilute HF, and Ge slower than Si in H₂O₂.", "The continuum alone hydrates a small ion too weakly, so with few waters the separate reactants lie too high, by tens of kJ/mol where there are none, and the levels above them are too low. The barrier can still be much higher, with so little water to carry a proton or hydrate the group that leaves.", "In our oxidations by peroxides, ωB97M-V is on average 14 kJ/mol (about 12% of the barrier) above CCSD(T) at 100 highest saddles whose O–O is over 1.7 Å, by up to 49, but on average level with it at 292 shorter ones. So a barrier with a long O–O is probably too high, and its choice between two mechanisms with unlike O–O lengths is unreliable.", "The products' complex is the lowest oxidised form that was found, which may lie further steps beyond the last saddle."], "members": [{"member": "SiH₂(GeH₃)–GeH₃", "note": "Oxidation in several steps. Its record lists a doubt.", "ωB97M-V": 34.0, "PBE0-D3(BJ)": 30.7, "r²SCAN-D4": 26.1, "LC-ωPBE-D3(BJ)": 43.7, "CCSD(T)": 31.4, "ωB97M-V in C-PCM": 34.0}, {"member": "Si(GeH₃)(OH)₂–GeH₃", "note": "Oxidation in several steps.", "ωB97M-V": 30.7, "PBE0-D3(BJ)": 39.2, "r²SCAN-D4": 36.7, "LC-ωPBE-D3(BJ)": 36.2, "CCSD(T)": 36.4, "ωB97M-V in C-PCM": 30.0}], "agreement": {"margin": 4.0, "all methods": {"on_each_member's_sign": {"agree": 2, "disagree": 0}, "on_each_pair's_order": {"agree": 0, "disagree": 1}}, "PBE0-D3(BJ) against ωB97M-V": {"on_each_member's_sign": {"agree": 2, "disagree": 0}, "on_each_pair's_order": {"agree": 0, "disagree": 0, "too_close_to_tell": 1}, "mean_difference": 2.6, "mean_absolute_difference_as_percent_of_the_mean_size": 18.2, "mean_absolute_difference_in_changes_between_members_as_percent_of_their_mean_size": null}, "r²SCAN-D4 against ωB97M-V": {"on_each_member's_sign": {"agree": 2, "disagree": 0}, "on_each_pair's_order": {"agree": 0, "disagree": 0, "too_close_to_tell": 1}, "mean_difference": -0.95, "mean_absolute_difference_as_percent_of_the_mean_size": 21.5, "mean_absolute_difference_in_changes_between_members_as_percent_of_their_mean_size": null}, "LC-ωPBE-D3(BJ) against ωB97M-V": {"on_each_member's_sign": {"agree": 2, "disagree": 0}, "on_each_pair's_order": {"agree": 0, "disagree": 0, "too_close_to_tell": 1}, "mean_difference": 7.6, "mean_absolute_difference_as_percent_of_the_mean_size": 23.5, "mean_absolute_difference_in_changes_between_members_as_percent_of_their_mean_size": null}, "CCSD(T) against ωB97M-V": {"on_each_member's_sign": {"agree": 2, "disagree": 0}, "on_each_pair's_order": {"agree": 0, "disagree": 0, "too_close_to_tell": 1}, "mean_difference": 1.55, "mean_absolute_difference_as_percent_of_the_mean_size": 12.8, "mean_absolute_difference_in_changes_between_members_as_percent_of_their_mean_size": null}, "ωB97M-V in C-PCM against ωB97M-V": {"on_each_member's_sign": {"agree": 2, "disagree": 0}, "on_each_pair's_order": {"agree": 0, "disagree": 0, "too_close_to_tell": 1}, "mean_difference": -0.35, "mean_absolute_difference_as_percent_of_the_mean_size": 1.1, "mean_absolute_difference_in_changes_between_members_as_percent_of_their_mean_size": null}}}, {"quantity": "the path's highest free energy above the separate reactants at 25 °C, in kJ/mol", "methods_and_checks": ["Each cluster is a free molecule, whose name gives the bond that breaks after a dash, or as atoms 1 and 2 of its SMILES, and one step's rate isn't a film's etch rate. The functionals' values are def2-TZVPD single points by PySCF 2.15.1, in SMD water unless another continuum is named, on B3LYP-D4's structures, which a learned potential proposed, and with B3LYP-D4's vibrations. Any CCSD(T) is Psi4 1.11's DLPNO, with MP2's correction to the basis limit and ωB97M-V's solvation. The separate reactants are the cluster alone, and the etchant with its waters, each at 1 mol/L but for water, which is pure. Every method's barrier is along the path whose top is the lowest found by ωB97M-V, though it may start from a minimum beside that path, and every method's highest free energy is on that same path, which needn't be the lowest by the other methods. These calculations missed their check against measurements. ωB97M-V's barriers are 13 kJ/mol (17%) off on average for molecules in water, and order 49 of 53 clearly different pairs rightly, but its differences are about as far off as the measured ones are large. Against films' etch rates it's 27 kJ/mol (30%) off for Si, Ge and their compounds, and 44 (54%) too low for metals' oxides. It orders only 24 of 35 clear pairs of films rightly, and wrongly makes nitride faster than silica in dilute HF, and Ge slower than Si in H₂O₂.", "The continuum alone hydrates a small ion too weakly, so with few waters the separate reactants lie too high, by tens of kJ/mol where there are none, and the levels above them are too low. The barrier can still be much higher, with so little water to carry a proton or hydrate the group that leaves.", "In our oxidations by peroxides, ωB97M-V is on average 14 kJ/mol (about 12% of the barrier) above CCSD(T) at 100 highest saddles whose O–O is over 1.7 Å, by up to 49, but on average level with it at 292 shorter ones. So a barrier with a long O–O is probably too high, and its choice between two mechanisms with unlike O–O lengths is unreliable.", "The products' complex is the lowest oxidised form that was found, which may lie further steps beyond the last saddle."], "members": [{"member": "SiH₂(GeH₃)–GeH₃", "ωB97M-V": 27.9, "PBE0-D3(BJ)": 30.7, "r²SCAN-D4": 26.1, "LC-ωPBE-D3(BJ)": 42.3, "CCSD(T)": 31.4, "ωB97M-V in C-PCM": 29.0}, {"member": "Si(GeH₃)(OH)₂–GeH₃", "ωB97M-V": 3.6, "PBE0-D3(BJ)": 4.8, "r²SCAN-D4": -5.0, "LC-ωPBE-D3(BJ)": 11.4, "CCSD(T)": 5.7, "ωB97M-V in C-PCM": -24.4}], "agreement": {"margin": 4.0, "all methods": {"on_each_member's_sign": {"agree": 1, "disagree": 1}, "on_each_pair's_order": {"agree": 1, "disagree": 0}}, "PBE0-D3(BJ) against ωB97M-V": {"on_each_member's_sign": {"agree": 1, "disagree": 0, "too_close_to_tell": 1}, "on_each_pair's_order": {"agree": 1, "disagree": 0}, "mean_difference": 2.0, "mean_absolute_difference_as_percent_of_the_mean_size": 12.7, "mean_absolute_difference_in_changes_between_members_as_percent_of_their_mean_size": 6.6}, "r²SCAN-D4 against ωB97M-V": {"on_each_member's_sign": {"agree": 1, "disagree": 0, "too_close_to_tell": 1}, "on_each_pair's_order": {"agree": 1, "disagree": 0}, "mean_difference": -5.2, "mean_absolute_difference_as_percent_of_the_mean_size": 33.0, "mean_absolute_difference_in_changes_between_members_as_percent_of_their_mean_size": 28.0}, "LC-ωPBE-D3(BJ) against ωB97M-V": {"on_each_member's_sign": {"agree": 1, "disagree": 0, "too_close_to_tell": 1}, "on_each_pair's_order": {"agree": 1, "disagree": 0}, "mean_difference": 11.1, "mean_absolute_difference_as_percent_of_the_mean_size": 70.5, "mean_absolute_difference_in_changes_between_members_as_percent_of_their_mean_size": 27.2}, "CCSD(T) against ωB97M-V": {"on_each_member's_sign": {"agree": 1, "disagree": 0, "too_close_to_tell": 1}, "on_each_pair's_order": {"agree": 1, "disagree": 0}, "mean_difference": 2.8, "mean_absolute_difference_as_percent_of_the_mean_size": 17.8, "mean_absolute_difference_in_changes_between_members_as_percent_of_their_mean_size": 5.8}, "ωB97M-V in C-PCM against ωB97M-V": {"on_each_member's_sign": {"agree": 1, "disagree": 0, "too_close_to_tell": 1}, "on_each_pair's_order": {"agree": 1, "disagree": 0}, "mean_difference": -13.4, "mean_absolute_difference_as_percent_of_the_mean_size": 92.4, "mean_absolute_difference_in_changes_between_members_as_percent_of_their_mean_size": 119.8}}}]}